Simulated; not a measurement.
{"formula": "Ba5In2Ge", "space_group": "I4/mcm", "property": "magnetic ground state among collinear orders", "method": {"name": "r²SCAN", "program": "dft", "known_error": "On metals with no moment on V to Ni or in an f shell in our tests, it told rightly whether a magnet has a net moment or is an antiferromagnet in 4 of 7, gave moments to 7 of 18 that have no magnetic order, and made weak magnets' moments several times too large. Its competing phases and elements may have used any of our builds. Put on one zero, their energies agreed within 0.13 meV per atom in nine of ten, but about one magnetic run in fifty ended in another state."}, "notes": ["The moments are spins alone, and a site's is that within a sphere whose radius is about 0.4 of its atom's shortest bond.", "A label such as Ba1 counts that element's sites, in the structure's order.", "The polarisation is averaged over about 0.1 eV."], "caution": "Some of these results are doubtful; see the notes after them.", "values": {"magnetic_order": "ferromagnetic", "kind_of_order_is_decided_in_this_method": false, "net_moment_μB_per_formula_unit": 1.69, "magnetisation_T": 0.058, "site_moments_μB": {"Ba1": 0.05, "Ba2": 0.09, "In": 0.05}, "spin_polarisation_at_fermi_level_percent": 56, "list_of_orders": [{"order": "parallel spins", "energy_meV_per_magnetic_atom": -2.0}, {"order": "no moments", "energy_meV_per_magnetic_atom": 12.3}]}, "structure": {"cell": {"a": 8.904, "c": 17.17}, "sites": [["Ba", "4c", 0, 0, 0], ["Ba", "16l", 0.1834, 0.6834, 0.1502], ["In", "8h", 0.3894, 0.8894, 0], ["Ge", "4a", 0, 0, 0.25]], "relaxed_in": "r²SCAN", "starting_structure": "a guess, made by putting other elements into a known structure and scaling its cell"}, "ground_state": {"method": "r²SCAN", "program": "dft", "energy_above_hull_meV_per_atom": 68}, "notes_on_the_results": {"notes": ["By their coarse meshes of k-points, the list's energies can be several meV off.", "The magnetic order is undecided, since the lowest states are too close to rank with confidence. One of them has a net moment of 0.6 μB per formula unit, and the values are for another. DFT often gives a metal weak moments that the real one lacks, so this one's may not be real.", "This is the lowest state found from seven collinear starts. The list's distances and energies, per Ba or In atom, are from rougher runs with fewer k-points, on the structure relaxed from parallel spins. With the two compared states relaxed and with the full k-points, the best other state lies 11.1 meV per Ba or In atom higher. Most of the moment lies outside the spheres of the atoms that count as magnetic, so these energies aren't couplings between those atoms' spins."]}}